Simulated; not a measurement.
{"material": "F-43m CdTe(110) on Fm-3m K₂PdCl₆(110)", "family": "junctions of semiconductors and insulators", "design": {"substrate": "K2PdCl6", "film": "CdTe", "fit": 1}, "method": "One abrupt interface between two stoichiometric slabs in vacuum, at 0 K, with the film strained to the substrate. Indices are on the axes of each space group's standard setting. Each crystal was relaxed beforehand in r²SCAN+rVV10 in VASP. The learned potential PET-MAD ranked its faces and endings, and with D3 chose the arrangement, and but for magnetic metals and some other magnets set the film's thinning and inner displacements and each slab's far face, which DFT holds as they are. r²SCAN+rVV10 in our DFT code (PAW, 480 eV, dipole correction) relaxed up to 6 Å on each side of the interface, and the same atoms of each slab alone, for up to three pairs of endings. The values are those of the pair with the highest work of separation less the cost of its two cuts, which is the potential's less what the bare slabs gain in DFT. Band edges are those of the unstrained bulk crystals in HSE06, plus any spin–orbit shift from r²SCAN in VASP, lined up by the atoms' potentials in each slab's middle, and followed to the interface along any field there.", "check_against_measurements": {"summary": "The valence offsets were compared with published measurements on 103 pairs, whatever face was measured, and the conduction offsets on 40, many of them derived from measured gaps. They were 0.91 and 0.93 eV off (root mean square). Half of the valence offsets were within 0.38 eV, but 19 missed by over 1 eV, and the worst by 3.9 eV. Sorted afterwards, those with a face that is said to be made neutral by a partly filled plane, or with a warning of a field, did no better than predicting no change, and those with a gap of over 6 eV were about 1.2 eV off. The work and the dipole are unchecked. About a fifth of the library was added after this comparison: most of its magnets, ordered alloys and semimetals, every crystal of over 24 atoms, and those with Pr, Nd or a noble gas.", "properties": {"valence offset": {"bar": "missed, with a mean error in a change of 0.92 eV, against a bar of 0.35 and 1.76 for predicting no change", "least_change_taken_as_resolved": "0.95 eV"}, "conduction offset": {"bar": "missed, with a mean error in a change of 0.70 eV, against a bar of 0.35 and 1.42 for predicting no change", "least_change_taken_as_resolved": "0.95 eV"}}}, "known_limit": "Our DFT code often warns that a k-mesh, which is shifted off Γ, lacks the crystal's symmetry. For 107 bulk crystals with that warning, the HSE06 gaps were within 0.1 eV of VASP's. Its effect on the slabs is untested.", "warnings": ["Nothing tests how far the two crystals would react in time, or whether this interface could be grown. Other faces, endings or oxygen contents can give very different values."], "caution": "Some of these results are doubtful; see the notes after them.", "substrate": {"formula": "K2PdCl6", "space_group": "Fm-3m", "lattice_lengths_A": [9.62, 9.62, 9.62], "face": "(110)", "cells_in_the_ending": 1, "outer_planes_before_relaxing": "Cl₂, K₂PdCl₂ at 1.6 Å (the cut goes through a plane of Cl₄, and leaves it partly filled, with Cl₂)", "on_the_relaxed_bare_face": "each element's outermost atom lies at a depth of 0.0 Å for Cl, 1.6 Å for Pd and 1.8 Å for K", "hse06_gap_eV": 2.14, "r2scan_rvv10_gap_without_spin_orbit_coupling_eV": 1.23, "spin_orbit_coupling_included": true, "bare_ionisation_energy_eV": 8.21, "bare_electron_affinity_eV": 6.07}, "film": {"formula": "CdTe", "space_group": "F-43m", "lattice_lengths_A": [6.527, 6.527, 6.527], "face": "(110)", "cells_in_the_ending": 1, "outer_planes_before_relaxing": "CdTe, CdTe at 2.3 Å", "on_the_relaxed_bare_face": "each element's outermost atom lies at a depth of 0.0 Å for Te and 0.8 Å for Cd", "note": "The lattice lengths are the unstrained crystal's, and the bare levels the strained film's.", "hse06_gap_eV": 1.29, "r2scan_rvv10_gap_without_spin_orbit_coupling_eV": 1.17, "spin_orbit_coupling_included": true, "bare_ionisation_energy_eV": 5.5, "bare_electron_affinity_eV": 4.21}, "fit": "2 cells of CdTe(110) on 1 of K₂PdCl₆(110), with [001] along [1-10], in 65.4 Å² and 103 atoms; the film is strained by +4.2% and +4.2% in the plane and −3.4% along its normal", "values": {"valence_offset_eV": 1.98, "conduction_offset_eV": 1.13, "work_of_separation_J_per_m2": 0.23, "shortest_distance_across_A": 2.73, "interface_dipole_eV": -0.73, "alignment": "staggered (type II), with the lower conduction edge in K₂PdCl₆ and the higher valence edge in CdTe"}, "standard_errors": {"valence_offset_eV": 0.2, "conduction_offset_eV": 0.2, "interface_dipole_eV": 0.2}, "definitions": {"valence_offset_eV": "The film's valence edge less the substrate's.", "conduction_offset_eV": "The film's conduction edge less the substrate's.", "work_of_separation_J_per_m2": "The energy to part the interface into two relaxed slabs, with the film still strained.", "shortest_distance_across_A": "The shortest distance between an atom of the substrate and one of the film.", "interface_dipole_eV": "How far joining raises the film's levels against the substrate's, from where a common vacuum level puts them.", "standard_errors": "Rough allowances for tied endings, a field in a slab, charge in r²SCAN's bands or a semimetal's gap on the k-mesh. They aren't statistical, and leave out the method's own error."}, "search": ["the learned potential PET-MAD, with D3's dispersion, relaxed 32 placings, and has a work of separation of 0.29 J/m² for this one", "K₂PdCl₆ ends, before relaxing and in one cell of its face, in Cl₂, K₂PdCl₂ at 1.6 Å (the cut goes through a plane of Cl₄, and leaves it partly filled, with Cl₂)", "CdTe ends, before relaxing and in one cell of its face, in CdTe, CdTe at 2.3 Å"], "other_endings": [], "bonding": "shortest distance across 2.73 Å (Cd–Cl, the film's atom first); contacts within 1.17 times their covalent radii and 0.7 Å of both atoms' shortest: Cd–Cl 1.5 per nm² at 2.73 Å", "structure": {"cell_A": [[6.802, 0.0, 0.0], [0.0, 9.62, 0.0], [0.0, 0.0, 60.48]], "symbols": "Cl Cl K K Pd Cl Cl Cl Cl Cl Cl K K Pd Cl Cl Cl Cl Cl Cl K K Pd Cl Cl Cl Cl Cl Cl K K Pd Cl Cl Cl Cl Cl Cl K K Pd Cl Cl Cl Cl Cl Cl K K Pd Cl Cl Cl Cl Cl Cl K K Pd Cl Cl Cl Cl Cd Te Cd Te Cd Te Cd Te Cd Te Cd Te Cd Te Cd Te Cd Te Cd Te Cd Te Cd Te Cd Te Cd Te Cd Te Cd Te Cd Te Cd Te Cd Te Cd Te", "substrate_atoms": 63, "positions_from_the_learned_potential_A": [[5.13, 9.61, 7.25], [1.66, 9.62, 7.24], [3.4, 2.22, 9.03], [3.4, 7.41, 9.03], [6.8, 0.0, 8.85], [6.8, 7.3, 8.87], [6.8, 2.33, 8.86], [1.62, 0.0, 10.53], [5.18, 0.0, 10.53], [1.77, 4.81, 10.59], [5.02, 4.81, 10.58], [6.8, 7.23, 12.27], [6.8, 2.4, 12.27], [3.4, 4.81, 12.25], [3.4, 2.49, 12.28], [3.4, 7.13, 12.27], [5.04, 4.81, 13.9], [1.76, 4.81, 13.9], [5.16, 0.0, 14.02], [1.64, 0.0, 14.02], [3.4, 2.4, 15.66], [3.4, 7.22, 15.66], [0.0, 0.0, 15.66], [0.0, 7.3, 15.66], [0.0, 2.32, 15.66], [1.64, 0.0, 17.3], [5.16, 0.0, 17.3], [1.76, 4.81, 17.42], [5.04, 4.81, 17.42], [0.0, 7.22, 19.06], [0.0, 2.4, 19.06], [3.4, 4.81, 19.06], [3.4, 2.49, 19.06], [3.4, 7.13, 19.06], [5.04, 4.81, 20.7], [1.76, 4.81, 20.7], [5.16, 0.0, 20.82], [1.64, 0.0, 20.82], [3.4, 2.4, 22.46], [3.4, 7.22, 22.46], [0.0, 0.0, 22.46], [0.0, 7.3, 22.46], [0.0, 2.32, 22.46], [1.64, 0.0, 24.1], [5.16, 0.0, 24.1], [1.76, 4.81, 24.22], [5.04, 4.81, 24.22], [6.76, 7.18, 25.75], [6.76, 2.43, 25.74], [3.4, 4.82, 25.88], [3.4, 2.48, 25.86], [3.4, 7.15, 25.85], [5.03, 4.82, 27.57], [1.74, 4.82, 27.53], [4.95, 9.61, 28.01], [1.33, 9.6, 27.4], [3.35, 2.47, 29.04], [3.33, 7.17, 29.04], [0.06, 0.01, 29.33], [0.03, 7.29, 29.35], [0.04, 2.34, 29.29], [2.06, 0.02, 30.51], [5.63, 0.05, 31.35], [4.46, 7.26, 52.48], [5.7, 4.86, 53.24], [0.55, 4.85, 50.95], [2.16, 7.26, 50.88], [3.97, 7.24, 48.66], [5.59, 4.84, 48.66], [0.57, 4.84, 46.43], [2.19, 7.24, 46.43], [3.97, 7.24, 44.2], [5.59, 4.84, 44.2], [0.57, 4.84, 41.97], [2.19, 7.24, 41.97], [3.97, 7.24, 39.74], [5.59, 4.84, 39.74], [0.57, 4.84, 37.51], [2.19, 7.24, 37.51], [3.97, 7.31, 35.21], [5.52, 4.84, 35.35], [1.02, 4.85, 33.74], [2.28, 7.2, 33.01], [4.46, 2.45, 52.48], [5.7, 0.04, 53.24], [0.55, 0.04, 50.95], [2.16, 2.45, 50.88], [3.97, 2.43, 48.66], [5.59, 0.03, 48.66], [0.57, 0.03, 46.43], [2.19, 2.43, 46.43], [3.97, 2.43, 44.2], [5.59, 0.03, 44.2], [0.57, 0.03, 41.97], [2.19, 2.43, 41.97], [3.97, 2.43, 39.74], [5.59, 0.03, 39.74], [0.57, 0.03, 37.51], [2.19, 2.43, 37.51], [3.96, 2.38, 35.21], [5.62, 0.03, 35.27], [0.8, 0.04, 33.16], [2.27, 2.5, 33.0]], "relaxed_positions_A": [[5.13, 9.61, 7.25], [1.66, 9.62, 7.24], [3.4, 2.22, 9.03], [3.4, 7.41, 9.03], [6.8, 0.0, 8.85], [6.8, 7.3, 8.87], [6.8, 2.33, 8.86], [1.62, 0.0, 10.53], [5.18, 0.0, 10.53], [1.77, 4.81, 10.59], [5.02, 4.81, 10.58], [6.8, 7.23, 12.27], [6.8, 2.4, 12.27], [3.4, 4.81, 12.25], [3.4, 2.49, 12.28], [3.4, 7.13, 12.27], [5.04, 4.81, 13.9], [1.76, 4.81, 13.9], [5.16, 0.0, 14.02], [1.64, 0.0, 14.02], [3.4, 2.4, 15.66], [3.4, 7.22, 15.66], [0.0, 0.0, 15.66], [0.0, 7.3, 15.66], [0.0, 2.32, 15.66], [1.64, 0.0, 17.3], [5.16, 0.0, 17.3], [1.76, 4.81, 17.42], [5.04, 4.81, 17.42], [0.0, 7.22, 19.06], [0.0, 2.4, 19.06], [3.4, 4.81, 19.06], [3.4, 2.49, 19.06], [3.4, 7.13, 19.06], [5.04, 4.81, 20.7], [1.76, 4.81, 20.7], [5.16, 0.0, 20.82], [1.64, 0.0, 20.82], [3.4, 2.4, 22.46], [3.4, 7.22, 22.46], [0.0, 0.0, 22.46], [0.0, 7.3, 22.46], [0.0, 2.32, 22.46], [1.64, 0.0, 24.1], [5.16, 0.0, 24.1], [1.76, 4.81, 24.22], [5.04, 4.81, 24.22], [6.75, 7.18, 25.79], [6.76, 2.43, 25.79], [3.4, 4.81, 25.88], [3.4, 2.49, 25.87], [3.4, 7.14, 25.86], [5.04, 4.82, 27.55], [1.74, 4.82, 27.53], [4.93, 9.62, 27.98], [1.33, 9.6, 27.36], [3.36, 2.46, 29.08], [3.34, 7.18, 29.07], [0.05, 0.01, 29.3], [0.02, 7.29, 29.31], [0.03, 2.34, 29.26], [2.05, 0.02, 30.47], [5.64, 0.03, 31.34], [4.47, 7.27, 52.48], [5.71, 4.86, 53.23], [0.56, 4.86, 50.94], [2.17, 7.26, 50.87], [3.98, 7.25, 48.65], [5.6, 4.84, 48.65], [0.58, 4.84, 46.42], [2.2, 7.25, 46.42], [3.98, 7.25, 44.19], [5.6, 4.84, 44.19], [0.58, 4.84, 41.96], [2.2, 7.25, 41.96], [3.98, 7.25, 39.73], [5.6, 4.84, 39.73], [0.58, 4.84, 37.5], [2.2, 7.25, 37.5], [3.97, 7.3, 35.21], [5.53, 4.84, 35.34], [1.01, 4.84, 33.74], [2.27, 7.19, 32.99], [4.47, 2.46, 52.48], [5.71, 0.05, 53.23], [0.56, 0.05, 50.94], [2.17, 2.45, 50.87], [3.98, 2.44, 48.65], [5.6, 0.03, 48.65], [0.58, 0.03, 46.42], [2.2, 2.44, 46.42], [3.98, 2.44, 44.19], [5.6, 0.03, 44.19], [0.58, 0.03, 41.96], [2.2, 2.44, 41.96], [3.98, 2.44, 39.73], [5.6, 0.03, 39.73], [0.58, 0.03, 37.5], [2.2, 2.44, 37.5], [3.96, 2.39, 35.21], [5.61, 0.03, 35.27], [0.83, 0.03, 33.2], [2.27, 2.49, 32.99]], "largest_force_eV_per_A": 0.025}, "notes_on_the_results": {"warnings": ["K₂PdCl₆'s bare levels, and so the dipole, are those of its partly filled plane, and may be far from a real surface's. So may the line-up, where the crystals hardly bond.", "In r²SCAN's narrower gaps the two crystals' bands overlap, so charge that passes between them may make the offsets too small."]}, "run_times": ["structure search with the learned potential PET-MAD and D3 (103 atoms): 125 s on 16 vCPUs (Intel Xeon).", "r²SCAN+rVV10 potentials and edges of a bulk crystal in our DFT code, 2 runs (2 to 9 atoms): 4 to 6 s each on 16 vCPUs (AMD EPYC).", "HSE06 band edges of a bulk crystal in our DFT code, 2 runs (2 to 9 atoms): 9 to 10 s each on 16 vCPUs (AMD EPYC).", "r²SCAN+rVV10 relaxation of a slab in our DFT code, 3 runs (40 to 103 atoms): 35 to 304 s each on 16 vCPUs (AMD EPYC, Intel Xeon).", "r²SCAN+rVV10 single point of a slab in our DFT code, 3 runs (40 to 103 atoms): 53 to 331 s each on 16 vCPUs (Intel Xeon)."]}